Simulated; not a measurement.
{"property": "energy of slip along a plane", "host": "ZnTe", "host_structure": "zinc-blende", "slip": "slip by 1/6[1 1 -2] on (1 1 1), in the glide set", "series": ["The slip by 1/6[1 1 -2] on (1 1 1), in the glide set in zinc-blende crystals", "Slip in zinc-blende ZnTe"], "definition": "It's the generalised stacking-fault energy: the excess over the perfect crystal, for each unit of area, as the crystal above a plane slips on that below. Its highest value is the unstable fault energy, and isn't a dislocation's Peierls barrier. On the straight path the atoms and the cell relax only along the normal. No atom relaxes along the vector, and the plane keeps its smallest cell, so a lower route may exist.", "method": "r²SCAN, with plane waves and PAW, in a leaning periodic cell of 12 atoms with no vacuum, and one slip plane in its 21 Å. The learned potential PET-MAD mapped 99 shifts, up to 0.9 Å to either side of the straight path. It found no route over 4% lower, and r²SCAN's top fell by under 2% when it was shaken and freed sideways. The plane waves faded out smoothly about a cutoff of 360 eV, with Gaussian smearing of 0.05 eV, and energies are taken to zero width. It was relaxed on 6×6×1 k-points, and its energy is on 11×11×1. The DFT code's search for lower electronic states ran on each final structure, and included magnetic ones. HSE06, PBEsol and LDA repeated the highest points and the end as single points on r²SCAN's structures, at 300, 300 and 300 eV. The structures were scaled by 0.992 for PBEsol and 0.981 for LDA, which brings the pure host to that functional's own volume. HSE06 took the coarser mesh, and its energies add r²SCAN's change from that to the finer one. There is no spin–orbit coupling, and no vibration or temperature. Neighbours are listed out to 3.23 Å, or to 1.22 times the nearest one's distance if that is more.", "known_errors": "The energy of slip hasn't been checked against measurements. Cells half as long again moved six curves' tops by 0.3% on average. A search on a wider grid, with about four times the points, found no lower unbroken path for any of 20 curves drawn at random.", "geometry_r2SCAN": {"vector_in_the_printed_cells_ang": [2.162, 1.248, 0.0], "its_length_ang": 2.496, "gap_between_the_atomic_planes_ang": 0.883}, "straight_path": {"highest_energy_mJ_per_m2": {"r2SCAN": 616, "HSE06": 612, "PBEsol": 661, "LDA": 720}, "agreement": "The methods agree on the sign. They span 108, or 17% of their mean size.", "its_share_of_the_vector": 0.5, "steepest_slope_r2SCAN_GPa": 8.38, "curve_r2SCAN": {"share_of_the_vector": [0.1, 0.2, 0.3, 0.4, 0.5, 0.6, 0.7, 0.8, 0.9, 1.0], "energy_mJ_per_m2": [113, 317, 485, 584, 616, 587, 492, 329, 131, 24.6], "restoring_stress_GPa": [7.57, 7.93, 5.38, 2.58, 0.06, -2.45, -5.2, -7.68, -7.34, 0.0], "expansion_along_the_normal_ang": [0.05, 0.15, 0.23, 0.28, 0.3, 0.29, 0.24, 0.16, 0.08, 0.03], "gap_on_the_mesh_eV": [2.15, 1.83, 1.58, 1.45, 1.41, 1.45, 1.59, 1.82, 2.09, 2.19], "shortest_distance_across_the_plane_ang": ["Te–Zn 2.56", "Te–Zn 2.52", "Te–Zn 2.51", "Te–Zn 2.50", "Te–Zn 2.50", "Te–Zn 2.50", "Te–Zn 2.51", "Te–Zn 2.53", "Te–Zn 2.56", "Te–Zn 2.65"]}, "at_the_highest_point_r2SCAN": {"on_the_coarser_mesh_mJ_per_m2": 615, "nearest_inequivalent_atoms": [{"element": "Te", "height_ang": -4.14, "neighbours_ang": "1 Zn at 2.636, 3 Zn at 2.648", "bader_charge_e": -0.6}, {"element": "Zn", "height_ang": -3.26, "neighbours_ang": "1 Te at 2.626, 3 Te at 2.648", "bader_charge_e": 0.62}, {"element": "Te", "height_ang": -0.63, "neighbours_ang": "2 Zn at 2.502, 1 Zn at 2.626", "bader_charge_e": -0.64}, {"element": "Zn", "height_ang": 0.63, "neighbours_ang": "2 Te at 2.502, 1 Te at 2.602", "bader_charge_e": 0.6}, {"element": "Te", "height_ang": 3.23, "neighbours_ang": "1 Zn at 2.602, 3 Zn at 2.650", "bader_charge_e": -0.6}, {"element": "Zn", "height_ang": 4.12, "neighbours_ang": "1 Te at 2.636, 3 Te at 2.650", "bader_charge_e": 0.61}], "cell_ang": [[4.323, 0.0, 0.0], [2.162, 3.744, 0.0], [1.081, 0.624, 21.484]], "atoms_ang": ["Zn 2.162 1.248 0.365", "Te 2.162 1.248 3.001", "Zn 4.323 2.496 3.895", "Te 4.323 2.496 6.530", "Zn 6.485 3.744 7.413", "Te 6.485 3.744 10.039", "Zn 3.243 1.872 11.298", "Te 3.243 1.872 13.900", "Zn 5.404 3.120 14.790", "Te 5.404 3.120 17.426", "Zn 1.081 0.624 18.320", "Te 1.081 0.624 20.955"]}}, "energy_at_the_straight_path's_end_mJ_per_m2": {"r2SCAN": 24.6, "LDA": 26.6}, "perfect_crystal_r2SCAN": {"space_group": "F-43m (216)", "unstrained_cell_to_which_the_indices_refer": {"a_ang": 6.114, "b_ang": 6.114, "c_ang": 6.114, "alpha": 90.0, "beta": 90.0, "gamma": 90.0}, "bulk_modulus_at_fixed_shape_and_sites_GPa": 50, "unstrained_gap_eV": 1.8, "atoms": [{"element": "Zn", "neighbours_ang": "4 Te at 2.648", "bader_charge_e": 0.61}, {"element": "Te", "neighbours_ang": "4 Zn at 2.648", "bader_charge_e": -0.61}]}, "run_times": ["r²SCAN relaxation of the perfect crystal, in the DFT code (2 atoms): 9 s on 8 vCPUs (AMD EPYC).", "a search of paths of slip on the learned potential PET-MAD (8 atoms): 20 s on 16 vCPUs (AMD EPYC).", "r²SCAN single points of the perfect crystal, in the DFT code (12 atoms): 35 s on 8 vCPUs (Intel Xeon).", "r²SCAN relaxations and single points along a slip, in the DFT code, 2 runs (12 atoms): 56 to 588 s each on 16 vCPUs (Intel Xeon).", "HSE06 single points on r²SCAN's structures, in the DFT code (12 atoms): 141 s on 16 vCPUs (Intel Xeon 6975P-C).", "PBEsol search for the perfect crystal's volume, in the DFT code (2 atoms): 5 s on 8 vCPUs (AMD EPYC).", "PBEsol single points on r²SCAN's structures, in the DFT code (12 atoms): 33 s on 16 vCPUs (AMD EPYC 9755).", "LDA search for the perfect crystal's volume, in the DFT code (2 atoms): 3 s on 8 vCPUs (AMD EPYC).", "LDA single points on r²SCAN's structures, in the DFT code (12 atoms): 41 s on 16 vCPUs (AMD EPYC 9755)."]}